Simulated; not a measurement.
{"series": "Pairs of Hf on a site of Y with a defect on a site of Y in bixbyite Y2O3, at the charge -2", "what_changes": "the partner", "about": "These values are gathered from the members' own records, and the series may have further members that aren't given here. A pair of members is compared in the methods that have both. The methods disagree on it if two put it in opposite orders, each by more than any stated margin, and it's otherwise too close to tell if one is within that margin. Signs are counted likewise. A percentage is null where the mean size is within the margin. Agreement between methods doesn't show that they're right.", "quantities": [{"quantity": "the relaxation volume with the Fermi level tied to the valence band's edge, in Å³", "methods_and_checks": ["Plane-wave PAW DFT, from supercells' stresses, with each method on its own lattice. Against measurements, and as a share of their mean size, HSE06 missed the volumes of 12 dopants in Si, Ge, GaAs and diamond by 20% on average, the pressure shifts of 16 levels in Si, Ge, GaAs and InP by 19%, and the traceless dipoles of 6 defects in Si and diamond by 26%, with every clear sign right. Most of those levels' shifts are largely the band's own. No other host was checked, and so no oxide or nitride."], "members": [{"member": "Ge on a site of Y", "HSE06": 5.1, "DD-r²SCAN": 4.2, "r²SCAN": 4.1}, {"member": "a vacancy of Y", "HSE06": 2.9, "DD-r²SCAN": 2.4, "r²SCAN": 2.0}], "agreement": {"margin": 0.7, "all methods": {"on_each_member's_sign": {"agree": 2, "disagree": 0}, "on_each_pair's_order": {"agree": 1, "disagree": 0}}, "DD-r²SCAN against HSE06": {"on_each_member's_sign": {"agree": 2, "disagree": 0}, "on_each_pair's_order": {"agree": 1, "disagree": 0}, "mean_difference": -0.7, "mean_absolute_difference_as_percent_of_the_mean_size": 17.5, "mean_absolute_difference_in_changes_between_members_as_percent_of_their_mean_size": 18.2}, "r²SCAN against HSE06": {"on_each_member's_sign": {"agree": 2, "disagree": 0}, "on_each_pair's_order": {"agree": 1, "disagree": 0}, "mean_difference": -0.95, "mean_absolute_difference_as_percent_of_the_mean_size": 23.8, "mean_absolute_difference_in_changes_between_members_as_percent_of_their_mean_size": 4.5}}}]}